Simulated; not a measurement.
{"formula": "Ba2(BO3)I", "space_group": "P-3m1", "property": "Bader charges", "method": {"name": "r²SCAN, with Bader's analysis of the density", "program": "our DFT code", "known_error": "In our tests on over 100 crystals, our DFT code's and VASP's mean charges of an element differed by 0.01 e in the median, and by about 0.3 e at most, in perchlorates, where our DFT code's match a calculation with all the electrons."}, "notes": ["A Bader charge is not an oxidation state: in a salt it's usually smaller, and in an alloy it also counts how the atoms share the space.", "Our own script averages the atoms' charges, and gives any maximum of the density on a bond between two like atoms of a non-metal or metalloid to those atoms.", "The values leave out spin–orbit coupling.", "The remaining notes are on the crystal's structure and ground state.", "The gap in r²SCAN is typically 20 to 30% too narrow, by our tests."], "structure": {"cell": {"a": 5.567, "c": 11.905}, "sites": [["Ba", "2d", "1/3", "2/3", 0.0684], ["Ba", "2d", "1/3", "2/3", 0.7242], ["B", "2c", 0, 0, 0.1223], ["O", "6i", 0.1441, 0.8559, 0.8781], ["I", "2d", "1/3", "2/3", 0.387]], "relaxed_in": "r²SCAN", "starting_structure": "a guess, made by putting other elements into another crystal's structure, and relaxing or resizing it with learned potentials"}, "values": {"mean_charges_e": {"Ba": 1.58, "B": 2.39, "O": -1.59, "I": -0.77}, "mean_basin_volumes_Å3": {"Ba": 25.2, "B": 1.7, "O": 15.9, "I": 53.7}}, "ground_state": {"method": "r²SCAN", "program": "our DFT code", "energy_above_hull_meV_per_atom": 0, "magnetic_order": "none"}, "notes_on_the_results": {"notes": ["The basins leave out 4% of the cell, where the density is under 0.001 electrons per bohr³."]}, "run_times": {"this_property": ["Our DFT code, r²SCAN single point with Bader charges (14 atoms, 196 k-points): 40 s on 4 vCPUs (Intel Xeon)."]}}